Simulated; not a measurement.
{"material": "amorphous Si₄₈La₄₇Ti₅ oxide", "family": "silicate, aluminate and oxynitride glasses", "design": {"Al": 0, "Mg": 0, "Sr": 0, "La": 47, "Y": 0, "Sc": 0, "Ta": 0, "Ti": 5, "nitrogen": 0}, "nominal_atomic_percent": {"Si": 17.36, "La": 17.0, "Ti": 1.81, "O": 63.83}, "method": "One small cell of this glass, which a learned potential quenched from the melt. r²SCAN in the DFT code relaxed the atoms without spin, in a cell whose volume the potential had set, and HSE06 was run on the result. A gap lies between a cell's highest filled and lowest empty levels at Γ, so tail and defect states count. The formation energy is from the elements' crystals and O₂ and N₂ molecules, with no correction. The quench is many orders of magnitude faster than any real melt's, and the glass has no hydrogen or pores, so a deposited film may be denser or lighter. This composition may crystallise or unmix when it is really melted.", "check_against_measurements": "None of these values has been checked against measurements.", "atoms_in_the_cell": {"La": 12, "O": 50, "Si": 14, "Ti": 2}, "shows_crystalline_order": false, "formation_energy_ev_per_atom": -3.321, "r2scan_gap_ev": 3.578, "hse06_gap_ev": 4.912, "relaxation": {"converged": true, "steps": 12, "energy_change_ev": -0.2, "largest_force_left_ev_per_angstrom": 0.068}, "structure_from_the_learned_potential": {"cubic_cell_side_angstrom": 10.407, "positions_angstrom": {"La": [[1.279, 3.408, 0.47], [5.781, 0.676, 7.536], [2.329, 8.727, 2.963], [7.265, 2.129, 4.462], [7.137, 9.488, 0.291], [3.484, 7.312, 6.015], [9.959, 7.75, 7.935], [9.907, 6.684, 1.122], [3.444, 8.28, 9.768], [8.983, 8.753, 4.378], [1.115, 3.634, 6.772], [5.731, 4.532, 7.277]], "O": [[1.989, 1.42, 9.655], [8.182, 5.912, 3.519], [5.245, 2.752, 8.787], [9.658, 4.074, 7.982], [8.956, 6.819, 5.861], [9.453, 9.554, 6.482], [9.84, 0.759, 8.601], [8.859, 0.502, 3.226], [10.111, 4.714, 4.856], [3.655, 4.37, 6.086], [9.628, 9.055, 10.399], [0.828, 4.959, 2.349], [3.665, 4.54, 1.74], [9.592, 4.309, 0.255], [1.771, 9.268, 5.471], [4.448, 0.17, 9.796], [1.374, 9.187, 8.809], [3.266, 6.383, 3.847], [6.016, 6.804, 6.975], [1.387, 6.182, 7.183], [5.403, 2.452, 5.92], [8.114, 1.453, 6.593], [1.078, 0.592, 3.712], [0.186, 1.177, 1.21], [5.776, 7.763, 9.611], [6.491, 10.37, 4.852], [8.739, 6.272, 9.244], [7.336, 4.005, 9.319], [6.624, 7.944, 3.956], [4.868, 2.879, 3.398], [3.515, 2.034, 1.229], [7.233, 9.128, 8.074], [3.564, 7.223, 1.461], [10.03, 2.778, 3.203], [7.534, 4.403, 5.556], [7.645, 7.467, 1.597], [4.249, 8.996, 4.308], [0.387, 1.257, 6.19], [2.866, 1.388, 5.639], [2.116, 4.185, 8.835], [5.843, 9.847, 2.273], [5.624, 5.894, 2.613], [1.366, 6.524, 9.841], [1.91, 3.457, 4.344], [4.673, 8.892, 7.489], [2.426, 9.975, 0.925], [7.128, 1.304, 9.835], [3.645, 6.311, 8.378], [0.166, 8.026, 2.935], [5.923, 3.163, 0.997]], "Si": [[6.94, 6.769, 2.845], [8.863, 4.642, 9.248], [3.197, 0.811, 0.153], [4.543, 3.158, 1.836], [1.57, 0.446, 5.328], [8.637, 5.468, 5.068], [6.432, 2.739, 9.897], [0.597, 4.053, 3.634], [3.983, 6.019, 2.448], [2.131, 5.79, 8.608], [6.017, 8.037, 8.018], [5.73, 9.385, 3.807], [9.444, 0.669, 7.04], [10.233, 1.2, 2.771]], "Ti": [[0.476, 10.337, 9.906], [3.802, 2.921, 5.022]]}}, "structure_relaxed_by_dft": {"cubic_cell_side_angstrom": 10.407, "positions_angstrom": {"La": [[1.262, 3.341, 0.549], [5.735, 0.686, 7.594], [2.305, 8.752, 2.969], [7.254, 2.117, 4.456], [7.167, 9.47, 0.259], [3.501, 7.346, 6.03], [9.966, 7.703, 7.936], [9.926, 6.712, 1.112], [3.457, 8.241, 9.796], [8.911, 8.781, 4.39], [1.012, 3.627, 6.793], [5.748, 4.561, 7.331]], "O": [[2.007, 1.421, 9.684], [8.175, 5.886, 3.485], [5.218, 2.795, 8.835], [9.546, 4.134, 7.919], [8.962, 6.784, 5.837], [9.431, 9.533, 6.519], [9.86, 0.838, 8.561], [8.95, 0.612, 3.37], [10.065, 4.629, 4.819], [3.656, 4.341, 6.162], [9.642, 9.0, 10.277], [0.888, 5.093, 2.38], [3.665, 4.489, 1.765], [9.65, 4.317, 0.216], [1.767, 9.305, 5.468], [4.466, 0.163, 9.797], [1.389, 9.238, 8.744], [3.371, 6.326, 3.904], [6.007, 6.831, 6.97], [1.385, 6.146, 7.151], [5.412, 2.457, 5.953], [8.091, 1.46, 6.591], [1.193, 0.65, 3.687], [0.184, 1.039, 1.197], [5.775, 7.743, 9.609], [6.536, 10.328, 4.833], [8.708, 6.282, 9.278], [7.325, 4.016, 9.388], [6.592, 7.906, 3.947], [4.854, 2.842, 3.448], [3.519, 1.984, 1.276], [7.171, 9.171, 8.075], [3.467, 7.162, 1.493], [10.239, 2.834, 2.967], [7.503, 4.395, 5.533], [7.686, 7.492, 1.607], [4.252, 9.035, 4.307], [0.325, 1.266, 6.11], [2.844, 1.421, 5.742], [1.993, 4.186, 8.86], [5.897, 9.838, 2.261], [5.636, 5.891, 2.517], [1.354, 6.606, 9.768], [1.951, 3.519, 4.362], [4.623, 8.892, 7.526], [2.467, 9.922, 0.906], [7.111, 1.303, 9.795], [3.634, 6.263, 8.367], [0.113, 8.12, 2.919], [5.93, 3.081, 1.053]], "Si": [[6.944, 6.764, 2.821], [8.844, 4.663, 9.262], [3.209, 0.787, 0.163], [4.542, 3.105, 1.883], [1.571, 0.483, 5.322], [8.617, 5.441, 5.036], [6.421, 2.735, 9.922], [0.662, 4.111, 3.608], [3.986, 5.985, 2.456], [2.108, 5.777, 8.593], [5.989, 8.055, 8.022], [5.734, 9.373, 3.789], [9.422, 0.661, 7.013], [10.317, 1.207, 2.765]], "Ti": [[0.482, 10.323, 9.82], [3.812, 2.923, 5.105]]}}, "run_times": ["a learned potential's quench at 7 K/ps in LAMMPS, 4 melts to a run, 4 runs (398 to 401 atoms): 3,595 to 5,019 s each on 4 vCPUs (AMD EPYC).", "a learned potential's quench of 6 small cells in LAMMPS (80 atoms): 300 s on 4 vCPUs (AMD EPYC).", "r²SCAN relaxation, 6 runs (78 to 83 atoms): 42 to 97 s each on 16 vCPUs (AMD EPYC, Intel Xeon).", "r²SCAN single point, 6 runs (78 to 83 atoms): 9 to 14 s each on 16 vCPUs (AMD EPYC).", "HSE06 single point, 6 runs (78 to 83 atoms): 18 to 38 s each on 16 vCPUs (AMD EPYC)."]}